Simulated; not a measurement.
{"material": "Pbcn CaNb₂O₆(100) on I4/mcm Ba₃SiO₅(110)", "family": "junctions of semiconductors and insulators", "design": {"substrate": "Ba3SiO5", "film": "CaNb2O6", "fit": 1}, "method": "One abrupt interface between two stoichiometric slabs in vacuum, at 0 K, with the film strained to the substrate. Indices are on the axes of each space group's standard setting. Each crystal was relaxed beforehand in r²SCAN+rVV10 in VASP. The learned potential PET-MAD ranked its faces and endings, and with D3 chose the arrangement, and but for magnetic metals and some other magnets set the film's thinning and inner displacements and each slab's far face, which DFT holds as they are. r²SCAN+rVV10 in our DFT code (PAW, 480 eV, dipole correction) relaxed up to 6 Å on each side of the interface, and the same atoms of each slab alone, for up to three pairs of endings. The values are those of the pair with the highest work of separation less the cost of its two cuts, which is the potential's less what the bare slabs gain in DFT. Band edges are those of the unstrained bulk crystals in HSE06, plus any spin–orbit shift from r²SCAN in VASP, lined up by the atoms' potentials in each slab's middle, and followed to the interface along any field there.", "check_against_measurements": {"summary": "The valence offsets were compared with published measurements on 103 pairs, whatever face was measured, and the conduction offsets on 40, many of them derived from measured gaps. They were 0.91 and 0.93 eV off (root mean square). Half of the valence offsets were within 0.38 eV, but 19 missed by over 1 eV, and the worst by 3.9 eV. Sorted afterwards, those with a face that is said to be made neutral by a partly filled plane, or with a warning of a field, did no better than predicting no change, and those with a gap of over 6 eV were about 1.2 eV off. The work and the dipole are unchecked. About a fifth of the library was added after this comparison: most of its magnets, ordered alloys and semimetals, every crystal of over 24 atoms, and those with Pr, Nd or a noble gas.", "properties": {"valence offset": {"bar": "missed, with a mean error in a change of 0.92 eV, against a bar of 0.35 and 1.76 for predicting no change", "least_change_taken_as_resolved": "0.95 eV"}, "conduction offset": {"bar": "missed, with a mean error in a change of 0.70 eV, against a bar of 0.35 and 1.42 for predicting no change", "least_change_taken_as_resolved": "0.95 eV"}}}, "known_limit": "Our DFT code often warns that a k-mesh, which is shifted off Γ, lacks the crystal's symmetry. For 107 bulk crystals with that warning, the HSE06 gaps were within 0.1 eV of VASP's. Its effect on the slabs is untested.", "warnings": ["Only those faces of CaNb₂O₆ that have small cells were tried, so it may have one of lower energy.", "Nothing tests how far the two crystals would react in time, or whether this interface could be grown. Other faces, endings or oxygen contents can give very different values."], "caution": "Some of these results are doubtful; see the notes after them.", "substrate": {"formula": "Ba3SiO5", "space_group": "I4/mcm", "lattice_lengths_A": [7.252, 7.252, 11.241], "face": "(110)", "cells_in_the_ending": 1, "outer_planes_before_relaxing": "BaO, Ba at 0.7 Å, O₂ at 1.3 Å, Ba₂Si₂O₄ at 2.6 Å (the cut goes through a plane of Ba₂O₂, and leaves it partly filled, with BaO)", "on_the_relaxed_bare_face": "each element's outermost atom lies at a depth of 0.0 Å for O, 0.2 Å for Ba and 2.5 Å for Si", "hse06_gap_eV": 4.94, "r2scan_rvv10_gap_without_spin_orbit_coupling_eV": 3.93, "spin_orbit_coupling_included": true, "bare_ionisation_energy_eV": 4.22, "bare_electron_affinity_eV": -0.72}, "film": {"formula": "CaNb2O6", "space_group": "Pbcn", "lattice_lengths_A": [14.981, 5.737, 5.206], "face": "(100)", "cells_in_the_ending": 1, "outer_planes_before_relaxing": "Ca, O₄ at 1.4 Å, Nb₂ at 2.5 Å (the cut goes through a plane of Ca₂, and leaves it partly filled, with Ca)", "on_the_relaxed_bare_face": "each element's outermost atom lies at a depth of 0.0 Å for Ca, 0.8 Å for O and 2.0 Å for Nb", "note": "The lattice lengths are the unstrained crystal's, and the bare levels the strained film's.", "hse06_gap_eV": 5.28, "r2scan_rvv10_gap_without_spin_orbit_coupling_eV": 4.18, "spin_orbit_coupling_included": true, "bare_ionisation_energy_eV": 4.28, "bare_electron_affinity_eV": -1.01}, "fit": "2 cells of CaNb₂O₆(100) on 1 of Ba₃SiO₅(110), with [01-1] along [1-11], in 57.6 Å² and 180 atoms; the film is strained by −1.5% and −2.0% in the plane and +1.6% along its normal", "values": {"valence_offset_eV": -0.99, "conduction_offset_eV": -0.65, "work_of_separation_J_per_m2": 2.12, "shortest_distance_across_A": 2.3, "interface_dipole_eV": -0.94, "alignment": "staggered (type II), with the lower conduction edge in CaNb₂O₆ and the higher valence edge in Ba₃SiO₅"}, "standard_errors": {}, "definitions": {"valence_offset_eV": "The film's valence edge less the substrate's.", "conduction_offset_eV": "The film's conduction edge less the substrate's.", "work_of_separation_J_per_m2": "The energy to part the interface into two relaxed slabs, with the film still strained.", "shortest_distance_across_A": "The shortest distance between an atom of the substrate and one of the film.", "interface_dipole_eV": "How far joining raises the film's levels against the substrate's, from where a common vacuum level puts them."}, "search": ["the learned potential PET-MAD, with D3's dispersion, relaxed 48 placings of 3 pairs of endings, and has a work of separation of 2.17 J/m² for this one", "Ba₃SiO₅ ends, before relaxing and in one cell of its face, in BaO, Ba at 0.7 Å, O₂ at 1.3 Å, Ba₂Si₂O₄ at 2.6 Å (the cut goes through a plane of Ba₂O₂, and leaves it partly filled, with BaO)", "CaNb₂O₆ ends, before relaxing and in one cell of its face, in Ca, O₄ at 1.4 Å, Nb₂ at 2.5 Å (the cut goes through a plane of Ca₂, and leaves it partly filled, with Ca)"], "other_endings": ["in the same DFT with Ba₃SiO₅ ending in Ba, O₂ at 0.6 Å, Ba₂Si₂O₄ at 1.9 Å, which ranks 0.24 J/m² behind: valence offset −1.95 eV, conduction offset −1.60 eV, dipole −2.08 eV and work of separation 1.92 J/m², with a bare ionisation energy of 4.41 eV for Ba₃SiO₅ and Ca–O nearest across (its joined cell's furthest atom, of Ba, moved 1.69 Å; less sure, for a rearranged joined cell)", "in the same DFT with Ba₃SiO₅ ending in Ba₂O₂, Ba at 0.7 Å, O₂ at 1.3 Å, Ba₂Si₂O₄ at 2.6 Å, which ranks 0.61 J/m² behind: valence offset −1.81 eV, conduction offset −1.46 eV, dipole −2.15 eV and work of separation 1.53 J/m², with a bare ionisation energy of 4.61 eV for Ba₃SiO₅ and Ca–O nearest across (its joined cell's furthest atom, of Ba, moved 0.82 Å)"], "bonding": "shortest distance across 2.30 Å (Ca–O, the film's atom first); contacts within 1.17 times their covalent radii and 0.7 Å of both atoms' shortest: Ca–O 8.7 per nm² at 2.30–2.61 Å, O–Ba 13.9 per nm² at 2.57–2.96 Å", "structure": {"cell_A": [[7.608, 0.0, 0.0], [-0.696, 7.576, 0.0], [0.0, 0.0, 57.6]], "symbols": "Ba O Ba O O Ba Ba Si Si O O O O O O Ba Ba Ba O O Ba O O Ba Ba Si Si O O O O O O Ba Ba Ba O O Ba O O Ba Ba Si Si O O O O O O Ba Ba Ba O O Ba O O Ba Ba Si Si O O O O O O Ba Ba O Ca O O O O Nb Nb O O O O Nb Nb O O O O Ca Ca O O O O Nb Nb O O O O Nb Nb O O O O Ca Ca O O O O Nb Nb O O O O Nb Nb O O O O Ca Ca O O O O Nb Nb O O O O Nb Nb O O O O Ca Ca O O O O Nb Nb O O O O Nb Nb O O O O Ca Ca O O O O Nb Nb O O O O Nb Nb O O O O Ca", "substrate_atoms": 72, "positions_from_the_learned_potential_A": [[5.59, 1.74, 7.41], [-0.02, 0.6, 7.23], [1.77, 1.78, 7.84], [3.81, 7.18, 8.38], [6.29, 4.06, 8.43], [6.55, 6.84, 9.5], [3.79, 4.44, 9.75], [7.19, 3.6, 9.71], [3.81, 0.11, 9.76], [3.93, 1.76, 9.81], [7.09, 1.96, 9.86], [1.5, 7.4, 9.81], [1.2, 3.9, 9.56], [6.56, 4.38, 11.01], [3.87, 6.95, 11.01], [1.69, 1.88, 11.6], [1.33, 5.71, 12.32], [5.56, 1.84, 12.23], [3.42, 3.89, 12.22], [6.92, 7.5, 12.3], [5.18, 5.68, 12.99], [0.38, 3.13, 13.54], [3.08, 0.66, 13.54], [2.98, 3.27, 14.86], [0.47, 0.52, 14.86], [3.8, 0.0, 14.86], [7.26, 3.79, 14.86], [-0.19, 5.42, 14.86], [2.95, 5.94, 14.86], [5.65, 3.48, 14.86], [5.42, 0.31, 14.86], [3.08, 0.66, 16.17], [0.38, 3.13, 16.17], [5.18, 5.68, 16.72], [5.53, 1.89, 17.42], [1.38, 5.68, 17.42], [0.0, 0.0, 17.42], [3.46, 3.79, 17.42], [1.73, 1.89, 18.12], [3.83, 6.91, 18.67], [6.53, 4.45, 18.67], [6.44, 7.06, 19.98], [3.93, 4.3, 19.98], [7.26, 3.79, 19.98], [3.8, 0.0, 19.98], [3.96, 1.63, 19.98], [7.1, 2.15, 19.98], [1.5, 7.27, 19.98], [1.26, 4.1, 19.98], [6.53, 4.45, 21.3], [3.83, 6.91, 21.3], [1.73, 1.89, 21.85], [1.4, 5.67, 22.63], [5.52, 1.92, 22.44], [3.45, 3.8, 22.44], [7.6, 0.04, 22.68], [5.11, 5.64, 23.32], [0.51, 3.23, 23.79], [3.47, 0.57, 23.88], [3.01, 3.07, 24.98], [0.13, 0.48, 25.19], [3.03, 7.46, 25.35], [7.23, 3.72, 25.09], [-0.34, 5.37, 25.28], [3.0, 5.82, 25.17], [5.68, 3.32, 24.78], [5.19, 0.27, 26.01], [2.5, 0.37, 26.34], [0.26, 2.96, 26.41], [5.04, 5.35, 27.5], [1.39, 5.38, 27.56], [3.53, 3.3, 27.28], [6.84, 7.49, 50.37], [5.63, 0.51, 49.54], [3.97, 5.52, 49.37], [5.44, 3.27, 49.32], [6.71, 5.69, 49.22], [5.09, 1.69, 48.32], [5.23, 5.03, 48.21], [3.72, 0.66, 47.11], [0.19, 7.37, 47.06], [6.4, 1.69, 46.88], [5.08, 6.38, 46.84], [3.12, 6.94, 45.68], [6.44, 7.39, 45.68], [4.63, 7.56, 44.67], [-0.01, 1.37, 44.66], [1.84, 7.38, 44.52], [6.97, 6.15, 44.52], [5.39, 1.77, 43.17], [5.23, 5.41, 43.17], [0.47, 7.38, 41.82], [3.64, 1.03, 41.81], [5.28, 7.2, 41.66], [3.01, 5.81, 41.67], [7.49, 0.23, 40.65], [3.47, 7.36, 40.65], [4.22, 5.49, 39.48], [5.54, 0.81, 39.48], [6.92, 6.5, 39.24], [2.14, 7.38, 39.24], [5.55, 5.47, 38.07], [5.42, 2.13, 38.07], [5.09, 3.91, 37.05], [3.9, 1.52, 37.05], [5.01, 6.71, 36.91], [6.7, 1.69, 36.9], [3.15, 7.3, 35.56], [6.77, 7.45, 35.55], [5.59, 0.47, 34.2], [3.92, 5.48, 34.2], [5.52, 3.27, 34.06], [6.71, 5.66, 34.05], [5.05, 1.71, 33.05], [5.19, 5.08, 33.04], [3.68, 0.65, 31.92], [0.15, 7.39, 31.82], [6.36, 1.7, 31.59], [5.08, 6.39, 31.6], [3.11, 6.98, 30.44], [6.44, 7.36, 30.37], [4.61, 7.56, 29.38], [-0.02, 1.35, 29.37], [1.82, 7.38, 29.27], [6.96, 6.16, 29.16], [5.16, 1.84, 27.97], [3.38, 3.7, 50.37], [1.48, 4.3, 49.54], [0.52, 1.73, 49.37], [1.29, 7.06, 49.32], [3.25, 1.91, 49.22], [0.94, 5.48, 48.32], [1.77, 1.24, 48.21], [7.17, 4.45, 47.11], [4.34, 3.58, 47.06], [2.25, 5.48, 46.88], [1.62, 2.6, 46.84], [7.27, 3.16, 45.68], [2.99, 3.61, 45.68], [1.17, 3.77, 44.67], [3.45, 5.16, 44.66], [5.99, 3.59, 44.52], [3.52, 2.36, 44.52], [1.23, 5.56, 43.17], [1.77, 1.62, 43.17], [4.62, 3.59, 41.82], [7.1, 4.82, 41.81], [1.83, 3.41, 41.66], [7.16, 2.02, 41.67], [3.34, 4.02, 40.65], [0.01, 3.58, 40.65], [0.76, 1.7, 39.48], [1.39, 4.6, 39.48], [3.46, 2.71, 39.24], [6.29, 3.59, 39.24], [2.09, 1.68, 38.07], [1.26, 5.91, 38.07], [1.63, 0.13, 37.05], [-0.25, 5.31, 37.05], [1.56, 2.92, 36.91], [2.54, 5.48, 36.9], [-0.31, 3.52, 35.56], [3.31, 3.67, 35.55], [1.44, 4.26, 34.2], [0.46, 1.7, 34.2], [1.37, 7.05, 34.06], [3.25, 1.87, 34.05], [0.9, 5.5, 33.05], [1.73, 1.25, 33.04], [7.13, 4.5, 31.82], [4.32, 3.62, 31.93], [2.23, 5.51, 31.65], [1.57, 2.62, 31.69], [7.24, 3.14, 30.46], [2.96, 3.62, 30.56], [1.2, 3.69, 29.47], [3.45, 5.17, 29.52], [6.02, 3.56, 29.22], [3.57, 2.22, 29.66], [1.89, 1.81, 28.12]], "relaxed_positions_A": [[5.59, 1.74, 7.41], [-0.02, 0.6, 7.23], [1.77, 1.78, 7.84], [3.81, 7.18, 8.38], [6.29, 4.06, 8.43], [6.55, 6.84, 9.5], [3.79, 4.44, 9.75], [7.19, 3.6, 9.71], [3.81, 0.11, 9.76], [3.93, 1.76, 9.81], [7.09, 1.96, 9.86], [1.5, 7.4, 9.81], [1.2, 3.9, 9.56], [6.56, 4.38, 11.01], [3.87, 6.95, 11.01], [1.69, 1.88, 11.6], [1.33, 5.71, 12.32], [5.56, 1.84, 12.23], [3.42, 3.89, 12.22], [6.92, 7.5, 12.3], [5.18, 5.68, 12.99], [0.38, 3.13, 13.54], [3.08, 0.66, 13.54], [2.98, 3.27, 14.86], [0.47, 0.52, 14.86], [3.8, 0.0, 14.86], [7.26, 3.79, 14.86], [-0.19, 5.42, 14.86], [2.95, 5.94, 14.86], [5.65, 3.48, 14.86], [5.42, 0.31, 14.86], [3.08, 0.66, 16.17], [0.38, 3.13, 16.17], [5.18, 5.68, 16.72], [5.53, 1.89, 17.42], [1.38, 5.68, 17.42], [0.0, 0.0, 17.42], [3.46, 3.79, 17.42], [1.73, 1.89, 18.12], [3.83, 6.91, 18.67], [6.53, 4.45, 18.67], [6.44, 7.06, 19.98], [3.93, 4.3, 19.98], [7.26, 3.79, 19.98], [3.8, 0.0, 19.98], [3.96, 1.63, 19.98], [7.1, 2.15, 19.98], [1.5, 7.27, 19.98], [1.26, 4.1, 19.98], [6.53, 4.45, 21.3], [3.83, 6.91, 21.3], [1.73, 1.89, 21.85], [1.39, 5.67, 22.64], [5.52, 1.92, 22.42], [3.45, 3.8, 22.44], [7.59, 0.05, 22.68], [5.09, 5.63, 23.32], [0.52, 3.25, 23.8], [3.49, 0.55, 23.87], [3.02, 3.04, 24.98], [0.1, 0.49, 25.18], [3.02, 7.44, 25.36], [7.22, 3.72, 25.09], [-0.37, 5.37, 25.28], [3.0, 5.81, 25.19], [5.69, 3.29, 24.78], [5.17, 0.26, 26.04], [2.48, 0.38, 26.32], [0.26, 2.97, 26.41], [5.04, 5.35, 27.48], [1.39, 5.38, 27.55], [3.53, 3.31, 27.28], [6.83, 7.48, 50.37], [5.62, 0.5, 49.54], [3.97, 5.51, 49.38], [5.44, 3.27, 49.33], [6.7, 5.69, 49.23], [5.08, 1.68, 48.33], [5.22, 5.03, 48.22], [3.71, 0.66, 47.12], [0.18, 7.36, 47.07], [6.4, 1.69, 46.89], [5.07, 6.38, 46.85], [3.11, 6.94, 45.68], [6.44, 7.39, 45.69], [4.62, 7.55, 44.67], [-0.01, 1.37, 44.67], [1.83, 7.38, 44.53], [6.97, 6.15, 44.53], [5.38, 1.77, 43.18], [5.22, 5.4, 43.17], [0.46, 7.37, 41.82], [3.63, 1.03, 41.82], [5.28, 7.2, 41.67], [3.0, 5.8, 41.67], [7.49, 0.23, 40.66], [3.46, 7.36, 40.66], [4.21, 5.48, 39.49], [5.53, 0.81, 39.49], [6.91, 6.49, 39.24], [2.13, 7.38, 39.25], [5.54, 5.46, 38.08], [5.41, 2.12, 38.07], [5.08, 3.91, 37.05], [3.9, 1.52, 37.06], [5.01, 6.71, 36.92], [6.69, 1.69, 36.91], [3.14, 7.3, 35.56], [6.76, 7.45, 35.56], [5.59, 0.47, 34.21], [3.91, 5.48, 34.21], [5.52, 3.26, 34.06], [6.7, 5.66, 34.06], [5.05, 1.7, 33.05], [5.19, 5.08, 33.04], [3.68, 0.65, 31.92], [0.15, 7.39, 31.83], [6.36, 1.71, 31.6], [5.08, 6.39, 31.61], [3.1, 6.97, 30.44], [6.44, 7.35, 30.39], [4.61, 7.57, 29.39], [-0.0, 1.35, 29.4], [1.82, 7.37, 29.27], [6.96, 6.15, 29.17], [5.15, 1.84, 27.97], [3.38, 3.7, 50.37], [1.47, 4.29, 49.54], [0.51, 1.72, 49.38], [1.28, 7.06, 49.33], [3.24, 1.9, 49.23], [0.93, 5.47, 48.33], [1.77, 1.24, 48.22], [7.17, 4.45, 47.12], [4.34, 3.58, 47.07], [2.25, 5.48, 46.89], [1.62, 2.59, 46.85], [7.27, 3.15, 45.68], [2.98, 3.6, 45.69], [1.17, 3.77, 44.67], [3.44, 5.16, 44.67], [5.98, 3.59, 44.53], [3.51, 2.36, 44.53], [1.23, 5.56, 43.18], [1.76, 1.61, 43.17], [4.61, 3.58, 41.82], [7.09, 4.81, 41.82], [1.82, 3.41, 41.67], [7.15, 2.02, 41.67], [3.33, 4.01, 40.66], [0.01, 3.57, 40.66], [0.75, 1.69, 39.49], [1.38, 4.6, 39.49], [3.46, 2.7, 39.24], [6.29, 3.59, 39.25], [2.09, 1.67, 38.08], [1.26, 5.91, 38.07], [1.62, 0.12, 37.05], [-0.25, 5.3, 37.06], [1.55, 2.92, 36.92], [2.54, 5.48, 36.91], [-0.31, 3.51, 35.56], [3.3, 3.66, 35.56], [1.44, 4.25, 34.21], [0.45, 1.69, 34.21], [1.37, 7.05, 34.06], [3.24, 1.87, 34.06], [0.89, 5.49, 33.05], [1.73, 1.24, 33.05], [7.14, 4.51, 31.83], [4.32, 3.62, 31.93], [2.24, 5.52, 31.66], [1.58, 2.63, 31.71], [7.24, 3.14, 30.46], [2.96, 3.62, 30.56], [1.2, 3.69, 29.48], [3.46, 5.16, 29.52], [6.0, 3.55, 29.24], [3.55, 2.21, 29.66], [1.87, 1.82, 28.11]], "largest_force_eV_per_A": 0.013}, "notes_on_the_results": {"warnings": ["Ba₃SiO₅'s bare levels, and so the dipole, are those of its partly filled plane, and may be far from a real surface's. So may the line-up, where the crystals hardly bond.", "CaNb₂O₆'s bare levels, and so the dipole, are those of its partly filled plane, and may be far from a real surface's. So may the line-up, where the crystals hardly bond.", "The joined cell has rearranged, moving an atom of Ca in CaNb₂O₆ by 3.6 Å, and another search could end elsewhere."]}, "run_times": ["structure search with the learned potential PET-MAD and D3 (180 atoms): 944 s on 16 vCPUs (AMD EPYC).", "r²SCAN+rVV10 potentials and edges of a bulk crystal in our DFT code, 2 runs (18 to 36 atoms): 9 to 12 s each on 16 vCPUs (AMD EPYC).", "HSE06 band edges of a bulk crystal in our DFT code (18 atoms): 22 s on 16 vCPUs (Intel Xeon).", "HSE06 band edges of a bulk crystal in our DFT code (36 atoms): 21 s on 60 vCPUs (AMD EPYC).", "r²SCAN+rVV10 relaxation of a slab in our DFT code, 6 runs (72 to 180 atoms): 34 to 428 s each on 16 vCPUs (AMD EPYC, Intel Xeon).", "r²SCAN+rVV10 single point of a slab in our DFT code, 7 runs (72 to 180 atoms): 56 to 601 s each on 16 vCPUs (AMD EPYC, Intel Xeon).", "r²SCAN+rVV10 relaxation of a slab in our DFT code (180 atoms): 589 s on 16 vCPUs (AMD EPYC)."]}